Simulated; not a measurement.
{"material": "I4/mcm KN₃(112) on Pnma GeS(100)", "family": "junctions of semiconductors and insulators", "design": {"substrate": "GeS", "film": "KN3", "fit": 1}, "method": "One abrupt interface between two stoichiometric slabs in vacuum, at 0 K, with the film strained to the substrate. Indices are on the axes of each space group's standard setting. Each crystal was relaxed beforehand in r²SCAN+rVV10 in VASP. The learned potential PET-MAD ranked its faces and endings, and with D3 chose the arrangement, and but for magnetic metals and some other magnets set the film's thinning and inner displacements and each slab's far face, which DFT holds as they are. r²SCAN+rVV10 in our DFT code (PAW, 480 eV, dipole correction) relaxed up to 6 Å on each side of the interface, and the same atoms of each slab alone, for up to three pairs of endings. The values are those of the pair with the highest work of separation less the cost of its two cuts, which is the potential's less what the bare slabs gain in DFT. Band edges are those of the unstrained bulk crystals in HSE06, plus any spin–orbit shift from r²SCAN in VASP, lined up by the atoms' potentials in each slab's middle, and followed to the interface along any field there.", "check_against_measurements": {"summary": "The valence offsets were compared with published measurements on 103 pairs, whatever face was measured, and the conduction offsets on 40, many of them derived from measured gaps. They were 0.91 and 0.93 eV off (root mean square). Half of the valence offsets were within 0.38 eV, but 19 missed by over 1 eV, and the worst by 3.9 eV. Sorted afterwards, those with a face that is said to be made neutral by a partly filled plane, or with a warning of a field, did no better than predicting no change, and those with a gap of over 6 eV were about 1.2 eV off. The work and the dipole are unchecked. About a fifth of the library was added after this comparison: most of its magnets, ordered alloys and semimetals, every crystal of over 24 atoms, and those with Pr, Nd or a noble gas.", "properties": {"valence offset": {"bar": "missed, with a mean error in a change of 0.92 eV, against a bar of 0.35 and 1.76 for predicting no change", "least_change_taken_as_resolved": "0.95 eV"}, "conduction offset": {"bar": "missed, with a mean error in a change of 0.70 eV, against a bar of 0.35 and 1.42 for predicting no change", "least_change_taken_as_resolved": "0.95 eV"}}}, "warnings": ["Nothing tests how far the two crystals would react in time, or whether this interface could be grown. Other faces, endings or oxygen contents can give very different values."], "caution": "Some of these results are doubtful; see the notes after them.", "substrate": {"formula": "GeS", "space_group": "Pnma", "lattice_lengths_A": [10.519, 3.602, 4.409], "face": "(100)", "cells_in_the_ending": 1, "outer_planes_before_relaxing": "GeS, GeS at 2.5 Å", "on_the_relaxed_bare_face": "each element's outermost atom lies at a depth of 0.0 Å for Ge and 0.3 Å for S", "hse06_gap_eV": 1.69, "r2scan_rvv10_gap_without_spin_orbit_coupling_eV": 1.3, "spin_orbit_coupling_included": true, "bare_ionisation_energy_eV": 5.16, "bare_electron_affinity_eV": 3.47}, "film": {"formula": "KN3", "space_group": "I4/mcm", "lattice_lengths_A": [6.058, 6.058, 6.907], "face": "(112)", "cells_in_the_ending": 1, "outer_planes_before_relaxing": "N, K₂N₄ at 0.7 Å, N at 1.5 Å, N at 2.7 Å", "on_the_relaxed_bare_face": "each element's outermost atom lies at a depth of 0.0 Å for N and 0.6 Å for K", "note": "The lattice lengths are the unstrained crystal's, and the bare levels the strained film's.", "hse06_gap_eV": 5.52, "r2scan_rvv10_gap_without_spin_orbit_coupling_eV": 4.62, "spin_orbit_coupling_included": false, "bare_ionisation_energy_eV": 5.76, "bare_electron_affinity_eV": 0.24}, "fit": "2 cells of KN₃(112) on 6 of GeS(100), with [1-10] along [001], in 95.3 Å² and 232 atoms; the film is strained by +2.9% and −1.8% in the plane and +0.7% along its normal", "values": {"valence_offset_eV": -0.97, "conduction_offset_eV": 2.86, "work_of_separation_J_per_m2": 0.29, "shortest_distance_across_A": 2.5, "interface_dipole_eV": -0.38, "alignment": "straddling (type I), with the lower conduction edge in GeS and the higher valence edge in GeS"}, "standard_errors": {}, "definitions": {"valence_offset_eV": "The film's valence edge less the substrate's.", "conduction_offset_eV": "The film's conduction edge less the substrate's.", "work_of_separation_J_per_m2": "The energy to part the interface into two relaxed slabs, with the film still strained.", "shortest_distance_across_A": "The shortest distance between an atom of the substrate and one of the film.", "interface_dipole_eV": "How far joining raises the film's levels against the substrate's, from where a common vacuum level puts them."}, "search": ["the learned potential PET-MAD, with D3's dispersion, relaxed 32 placings, and has a work of separation of 0.29 J/m² for this one", "GeS ends, before relaxing and in one cell of its face, in GeS, GeS at 2.5 Å", "KN₃ ends, before relaxing and in one cell of its face, in N, K₂N₄ at 0.7 Å, N at 1.5 Å, N at 2.7 Å"], "other_endings": [], "bonding": "shortest distance across 2.50 Å (N–Ge, the film's atom first); contacts within 1.17 times their covalent radii and 0.7 Å of both atoms' shortest: K–S 2.1 per nm² at 3.41–3.49 Å, K–Ge 2.1 per nm² at 3.59–3.63 Å", "structure": {"cell_A": [[0.0, 8.819, 0.0], [-10.806, 0.0, 0.0], [0.0, 0.0, 57.6]], "symbols": "Ge S S Ge Ge S S Ge Ge S S Ge Ge S S Ge Ge S S Ge Ge S S Ge Ge S S Ge Ge S S Ge Ge S S Ge Ge S S Ge Ge S S Ge Ge S S Ge Ge S S Ge Ge S S Ge Ge S S Ge Ge S S Ge Ge S S Ge Ge S S Ge Ge S S Ge Ge S S Ge Ge S S Ge Ge S S Ge Ge S S Ge Ge S S Ge Ge S S Ge Ge S S Ge Ge S S Ge Ge S S Ge Ge S S Ge Ge S S Ge N K K N N N N N N K K N N N N N N K K N N N N N N K K N N N N N N K K N N N N N N K K N N N N N N K K N N N N N N K K N N N N N N K K N N N N N N K K N N N N N N K K N N N N N N K K N N N N N N K K N N N N N N K K N N N N N", "substrate_atoms": 120, "positions_from_the_learned_potential_A": [[-4.5, 2.65, 6.82], [-6.3, 4.25, 7.13], [-4.5, 2.06, 9.16], [-6.3, 0.46, 9.47], [-4.5, 3.83, 12.19], [-6.3, 2.24, 12.48], [-4.5, 0.03, 14.55], [-6.3, 1.63, 14.85], [-4.5, 2.78, 17.45], [-6.3, 4.38, 17.74], [-4.5, 2.17, 19.81], [-6.3, 0.58, 20.11], [-4.5, 3.83, 22.71], [-6.3, 2.24, 23.0], [-4.5, 0.03, 25.07], [-6.3, 1.63, 25.37], [-4.52, 2.71, 28.07], [-6.31, 4.29, 28.3], [-4.51, 2.08, 30.45], [-6.32, 0.47, 30.73], [-4.5, 7.06, 6.82], [-6.3, 8.66, 7.13], [-4.5, 6.47, 9.16], [-6.3, 4.87, 9.47], [-4.5, 8.24, 12.19], [-6.3, 6.64, 12.48], [-4.5, 4.44, 14.55], [-6.3, 6.03, 14.85], [-4.5, 7.19, 17.45], [-6.3, 8.79, 17.74], [-4.5, 6.58, 19.81], [-6.3, 4.99, 20.11], [-4.5, 8.24, 22.71], [-6.3, 6.64, 23.0], [-4.5, 4.44, 25.07], [-6.3, 6.03, 25.37], [-4.51, 7.06, 28.15], [-6.31, 8.67, 28.41], [-4.51, 6.43, 30.52], [-6.33, 4.81, 30.79], [-0.9, 2.65, 6.82], [-2.7, 4.25, 7.13], [-0.9, 2.06, 9.16], [-2.7, 0.46, 9.47], [-0.9, 3.83, 12.19], [-2.7, 2.24, 12.48], [-0.9, 0.03, 14.55], [-2.7, 1.63, 14.85], [-0.9, 2.78, 17.45], [-2.7, 4.38, 17.74], [-0.9, 2.17, 19.81], [-2.7, 0.58, 20.11], [-0.9, 3.83, 22.71], [-2.7, 2.24, 23.0], [-0.9, 0.03, 25.07], [-2.7, 1.63, 25.37], [-0.91, 2.68, 28.08], [-2.7, 4.29, 28.38], [-0.89, 2.06, 30.44], [-2.7, 0.46, 30.72], [-0.9, 7.06, 6.82], [-2.7, 8.66, 7.13], [-0.9, 6.47, 9.16], [-2.7, 4.87, 9.47], [-0.9, 8.24, 12.19], [-2.7, 6.64, 12.48], [-0.9, 4.44, 14.55], [-2.7, 6.03, 14.85], [-0.9, 7.19, 17.45], [-2.7, 8.79, 17.74], [-0.9, 6.58, 19.81], [-2.7, 4.99, 20.11], [-0.9, 8.24, 22.71], [-2.7, 6.64, 23.0], [-0.9, 4.44, 25.07], [-2.7, 6.03, 25.37], [-0.91, 7.07, 28.09], [-2.71, 8.68, 28.39], [-0.89, 6.47, 30.44], [-2.66, 4.84, 30.74], [-8.11, 2.65, 6.82], [-9.9, 4.25, 7.13], [-8.1, 2.06, 9.16], [-9.9, 0.46, 9.47], [-8.1, 3.83, 12.19], [-9.91, 2.24, 12.48], [-8.1, 0.03, 14.55], [-9.91, 1.63, 14.85], [-8.1, 2.78, 17.45], [-9.91, 4.38, 17.74], [-8.1, 2.17, 19.81], [-9.91, 0.58, 20.11], [-8.1, 3.83, 22.71], [-9.91, 2.24, 23.0], [-8.1, 0.03, 25.07], [-9.91, 1.63, 25.37], [-8.09, 2.69, 28.05], [-9.91, 4.29, 28.35], [-8.11, 2.07, 30.43], [-9.89, 0.47, 30.67], [-8.11, 7.06, 6.82], [-9.9, 8.66, 7.13], [-8.1, 6.47, 9.16], [-9.9, 4.87, 9.47], [-8.1, 8.24, 12.19], [-9.91, 6.64, 12.48], [-8.1, 4.44, 14.55], [-9.91, 6.03, 14.85], [-8.1, 7.19, 17.45], [-9.91, 8.79, 17.74], [-8.1, 6.58, 19.81], [-9.91, 4.99, 20.11], [-8.1, 8.24, 22.71], [-9.91, 6.64, 23.0], [-8.1, 4.44, 25.07], [-9.91, 6.03, 25.37], [-8.1, 7.05, 28.14], [-9.9, 8.68, 28.38], [-8.12, 6.45, 30.51], [-9.92, 4.85, 30.69], [-0.82, 5.26, 50.78], [-2.46, 7.37, 50.17], [-2.47, 3.15, 50.18], [-5.24, 5.26, 50.14], [-5.21, 0.85, 50.14], [-5.21, 8.49, 50.14], [-5.21, 2.02, 50.15], [-4.25, 5.26, 49.5], [-2.76, 0.85, 48.36], [-4.61, 3.02, 47.51], [-4.61, 7.5, 47.51], [-1.91, 0.85, 47.55], [-1.9, 5.25, 47.48], [-1.9, 4.08, 47.48], [-1.9, 6.43, 47.47], [-1.06, 0.85, 46.73], [-4.67, 5.26, 45.79], [-1.47, 7.41, 44.73], [-1.47, 3.1, 44.73], [-4.18, 5.26, 44.72], [-4.18, 0.85, 44.72], [-4.18, 8.48, 44.72], [-4.18, 2.03, 44.72], [-3.7, 5.26, 43.65], [-1.39, 0.85, 43.08], [-3.6, 3.0, 42.02], [-3.6, 7.51, 42.02], [-0.91, 0.85, 42.01], [-0.91, 5.26, 42.01], [-0.91, 4.07, 42.01], [-0.91, 6.44, 42.01], [-5.83, 0.85, 40.95], [-3.52, 5.26, 40.37], [-0.33, 7.41, 39.31], [-0.33, 3.1, 39.31], [-3.03, 5.26, 39.31], [-3.03, 0.85, 39.3], [-3.04, 8.48, 39.31], [-3.03, 2.03, 39.3], [-2.55, 5.26, 38.24], [-0.73, 0.85, 37.33], [-2.6, 3.03, 36.52], [-2.6, 7.49, 36.54], [-5.3, 0.86, 36.52], [-5.32, 5.26, 36.56], [-5.32, 4.09, 36.56], [-5.32, 6.44, 36.57], [-4.44, 0.86, 35.71], [-3.02, 5.28, 34.58], [-4.71, 7.49, 33.79], [-4.74, 3.12, 33.8], [-1.99, 5.25, 34.02], [-1.99, 0.85, 33.95], [-1.95, 8.5, 33.99], [-2.04, 2.03, 33.89], [-0.97, 5.23, 33.45], [-6.23, 5.26, 50.78], [-7.87, 7.37, 50.17], [-7.87, 3.15, 50.18], [-10.65, 5.26, 50.14], [-10.61, 0.85, 50.14], [-10.61, 8.49, 50.14], [-10.61, 2.02, 50.15], [-9.66, 5.26, 49.5], [-8.17, 0.85, 48.36], [-10.01, 3.02, 47.51], [-10.02, 7.5, 47.51], [-7.31, 0.85, 47.55], [-7.31, 5.25, 47.48], [-7.3, 4.08, 47.48], [-7.3, 6.43, 47.47], [-6.47, 0.85, 46.73], [-10.07, 5.26, 45.79], [-6.88, 7.41, 44.73], [-6.88, 3.1, 44.73], [-9.58, 5.26, 44.72], [-9.58, 0.85, 44.72], [-9.58, 8.48, 44.72], [-9.58, 2.03, 44.72], [-9.1, 5.26, 43.65], [-6.8, 0.85, 43.08], [-9.01, 3.0, 42.02], [-9.01, 7.51, 42.02], [-6.31, 0.85, 42.01], [-6.31, 5.26, 42.01], [-6.31, 4.07, 42.01], [-6.31, 6.44, 42.01], [-0.42, 0.85, 40.95], [-8.93, 5.26, 40.37], [-5.73, 7.41, 39.31], [-5.73, 3.1, 39.31], [-8.44, 5.26, 39.31], [-8.44, 0.85, 39.3], [-8.44, 8.48, 39.31], [-8.44, 2.03, 39.3], [-7.95, 5.26, 38.24], [-6.15, 0.86, 37.33], [-8.01, 3.02, 36.5], [-8.02, 7.5, 36.52], [-10.7, 0.85, 36.51], [-10.7, 5.24, 36.55], [-10.7, 4.07, 36.55], [-10.7, 6.42, 36.56], [-9.85, 0.85, 35.68], [-8.38, 5.25, 34.44], [-10.14, 7.42, 33.74], [-10.15, 3.05, 33.74], [-7.36, 5.31, 33.87], [-7.4, 0.85, 33.94], [-7.43, 8.49, 33.95], [-7.37, 2.02, 33.9], [-6.33, 5.36, 33.31]], "relaxed_positions_A": [[-4.5, 2.65, 6.82], [-6.3, 4.25, 7.13], [-4.5, 2.06, 9.16], [-6.3, 0.46, 9.47], [-4.5, 3.83, 12.19], [-6.3, 2.24, 12.48], [-4.5, 0.03, 14.55], [-6.3, 1.63, 14.85], [-4.5, 2.78, 17.45], [-6.3, 4.38, 17.74], [-4.5, 2.17, 19.81], [-6.3, 0.58, 20.11], [-4.5, 3.83, 22.71], [-6.3, 2.24, 23.0], [-4.5, 0.03, 25.07], [-6.3, 1.63, 25.37], [-4.53, 2.76, 28.04], [-6.31, 4.33, 28.26], [-4.52, 2.12, 30.42], [-6.32, 0.51, 30.7], [-4.5, 7.06, 6.82], [-6.3, 8.66, 7.13], [-4.5, 6.47, 9.16], [-6.3, 4.87, 9.47], [-4.5, 8.24, 12.19], [-6.3, 6.64, 12.48], [-4.5, 4.44, 14.55], [-6.3, 6.03, 14.85], [-4.5, 7.19, 17.45], [-6.3, 8.79, 17.74], [-4.5, 6.58, 19.81], [-6.3, 4.99, 20.11], [-4.5, 8.24, 22.71], [-6.3, 6.64, 23.0], [-4.5, 4.44, 25.07], [-6.3, 6.03, 25.37], [-4.52, 7.08, 28.14], [-6.31, 8.7, 28.38], [-4.51, 6.48, 30.51], [-6.33, 4.86, 30.78], [-0.9, 2.65, 6.82], [-2.7, 4.25, 7.13], [-0.9, 2.06, 9.16], [-2.7, 0.46, 9.47], [-0.9, 3.83, 12.19], [-2.7, 2.24, 12.48], [-0.9, 0.03, 14.55], [-2.7, 1.63, 14.85], [-0.9, 2.78, 17.45], [-2.7, 4.38, 17.74], [-0.9, 2.17, 19.81], [-2.7, 0.58, 20.11], [-0.9, 3.83, 22.71], [-2.7, 2.24, 23.0], [-0.9, 0.03, 25.07], [-2.7, 1.63, 25.37], [-0.91, 2.73, 28.05], [-2.7, 4.33, 28.37], [-0.9, 2.1, 30.41], [-2.71, 0.51, 30.69], [-0.9, 7.06, 6.82], [-2.7, 8.66, 7.13], [-0.9, 6.47, 9.16], [-2.7, 4.87, 9.47], [-0.9, 8.24, 12.19], [-2.7, 6.64, 12.48], [-0.9, 4.44, 14.55], [-2.7, 6.03, 14.85], [-0.9, 7.19, 17.45], [-2.7, 8.79, 17.74], [-0.9, 6.58, 19.81], [-2.7, 4.99, 20.11], [-0.9, 8.24, 22.71], [-2.7, 6.64, 23.0], [-0.9, 4.44, 25.07], [-2.7, 6.03, 25.37], [-0.92, 7.1, 28.07], [-2.72, 8.7, 28.37], [-0.9, 6.5, 30.42], [-2.68, 4.88, 30.73], [-8.11, 2.65, 6.82], [-9.9, 4.25, 7.13], [-8.1, 2.06, 9.16], [-9.9, 0.46, 9.47], [-8.1, 3.83, 12.19], [-9.91, 2.24, 12.48], [-8.1, 0.03, 14.55], [-9.91, 1.63, 14.85], [-8.1, 2.78, 17.45], [-9.91, 4.38, 17.74], [-8.1, 2.17, 19.81], [-9.91, 0.58, 20.11], [-8.1, 3.83, 22.71], [-9.91, 2.24, 23.0], [-8.1, 0.03, 25.07], [-9.91, 1.63, 25.37], [-8.08, 2.73, 28.01], [-9.91, 4.32, 28.33], [-8.11, 2.1, 30.39], [-9.9, 0.51, 30.65], [-8.11, 7.06, 6.82], [-9.9, 8.66, 7.13], [-8.1, 6.47, 9.16], [-9.9, 4.87, 9.47], [-8.1, 8.24, 12.19], [-9.91, 6.64, 12.48], [-8.1, 4.44, 14.55], [-9.91, 6.03, 14.85], [-8.1, 7.19, 17.45], [-9.91, 8.79, 17.74], [-8.1, 6.58, 19.81], [-9.91, 4.99, 20.11], [-8.1, 8.24, 22.71], [-9.91, 6.64, 23.0], [-8.1, 4.44, 25.07], [-9.91, 6.03, 25.37], [-8.09, 7.08, 28.13], [-9.91, 8.69, 28.36], [-8.12, 6.5, 30.49], [-9.92, 4.89, 30.66], [-0.86, 5.25, 50.7], [-2.5, 7.36, 50.09], [-2.5, 3.14, 50.1], [-5.28, 5.25, 50.06], [-5.24, 0.84, 50.06], [-5.24, 8.49, 50.06], [-5.24, 2.02, 50.07], [-4.29, 5.25, 49.42], [-2.8, 0.85, 48.28], [-4.64, 3.02, 47.43], [-4.65, 7.49, 47.43], [-1.94, 0.85, 47.47], [-1.93, 5.25, 47.4], [-1.93, 4.08, 47.4], [-1.93, 6.42, 47.39], [-1.1, 0.85, 46.65], [-4.7, 5.25, 45.71], [-1.51, 7.41, 44.64], [-1.51, 3.1, 44.65], [-4.21, 5.26, 44.64], [-4.21, 0.84, 44.64], [-4.21, 8.48, 44.64], [-4.21, 2.02, 44.64], [-3.73, 5.25, 43.57], [-1.43, 0.84, 43.0], [-3.64, 3.0, 41.94], [-3.64, 7.51, 41.94], [-0.94, 0.85, 41.93], [-0.94, 5.25, 41.93], [-0.94, 4.07, 41.93], [-0.94, 6.43, 41.93], [-5.86, 0.84, 40.86], [-3.55, 5.25, 40.29], [-0.36, 7.41, 39.23], [-0.36, 3.1, 39.23], [-3.07, 5.26, 39.23], [-3.07, 0.84, 39.22], [-3.07, 8.48, 39.23], [-3.07, 2.02, 39.22], [-2.58, 5.25, 38.16], [-0.74, 0.84, 37.28], [-2.61, 3.02, 36.46], [-2.61, 7.49, 36.49], [-5.3, 0.86, 36.47], [-5.34, 5.27, 36.5], [-5.34, 4.09, 36.5], [-5.34, 6.44, 36.51], [-4.44, 0.87, 35.66], [-3.0, 5.28, 34.52], [-4.69, 7.51, 33.75], [-4.72, 3.12, 33.75], [-1.96, 5.25, 33.96], [-1.97, 0.84, 33.91], [-1.92, 8.49, 33.96], [-2.03, 2.02, 33.84], [-0.92, 5.21, 33.41], [-6.26, 5.25, 50.7], [-7.9, 7.36, 50.09], [-7.9, 3.14, 50.1], [-10.68, 5.25, 50.06], [-10.65, 0.84, 50.06], [-10.65, 8.49, 50.06], [-10.64, 2.02, 50.07], [-9.69, 5.25, 49.42], [-8.2, 0.85, 48.28], [-10.05, 3.02, 47.43], [-10.05, 7.49, 47.43], [-7.35, 0.85, 47.47], [-7.34, 5.25, 47.4], [-7.34, 4.08, 47.4], [-7.34, 6.42, 47.39], [-6.5, 0.85, 46.65], [-10.1, 5.25, 45.71], [-6.91, 7.41, 44.64], [-6.91, 3.1, 44.65], [-9.62, 5.26, 44.64], [-9.62, 0.84, 44.64], [-9.62, 8.48, 44.64], [-9.62, 2.02, 44.64], [-9.13, 5.25, 43.57], [-6.83, 0.84, 43.0], [-9.04, 3.0, 41.94], [-9.04, 7.51, 41.94], [-6.34, 0.85, 41.93], [-6.34, 5.25, 41.93], [-6.34, 4.07, 41.93], [-6.34, 6.43, 41.93], [-0.45, 0.84, 40.86], [-8.96, 5.25, 40.29], [-5.76, 7.41, 39.23], [-5.76, 3.1, 39.23], [-8.47, 5.26, 39.23], [-8.47, 0.84, 39.22], [-8.47, 8.48, 39.23], [-8.47, 2.02, 39.22], [-7.99, 5.25, 38.16], [-6.15, 0.85, 37.28], [-8.01, 3.01, 36.46], [-8.02, 7.5, 36.48], [-10.7, 0.85, 36.46], [-10.71, 5.24, 36.5], [-10.71, 4.07, 36.5], [-10.71, 6.42, 36.51], [-9.85, 0.85, 35.65], [-8.35, 5.24, 34.4], [-10.13, 7.41, 33.73], [-10.15, 3.02, 33.71], [-7.34, 5.31, 33.81], [-7.38, 0.85, 33.9], [-7.41, 8.49, 33.92], [-7.34, 2.02, 33.86], [-6.31, 5.38, 33.23]], "largest_force_eV_per_A": 0.032}, "notes_on_the_results": {"warnings": ["In the slab of KN₃, the elements' potentials have shifted from the bulk's by amounts that differ by 0.33 eV, and their mean places its edges.", "In the joined cell, through much of the slab of KN₃, some distances between neighbours have changed by about 0.3 Å beyond any strain, so it may no longer have the structure that is named."]}, "run_times": ["structure search with the learned potential PET-MAD and D3 (232 atoms): 853 s on 16 vCPUs (AMD EPYC).", "r²SCAN+rVV10 potentials and edges of a bulk crystal in our DFT code, 2 runs (8 atoms): 4 to 6 s each on 16 vCPUs (AMD EPYC, Intel Xeon).", "HSE06 band edges of a bulk crystal in our DFT code, 2 runs (8 atoms): 6 to 11 s each on 16 vCPUs (AMD EPYC).", "r²SCAN+rVV10 relaxation of a slab in our DFT code, 3 runs (112 to 232 atoms): 72 to 477 s each on 16 vCPUs (Intel Xeon).", "r²SCAN+rVV10 single point of a slab in our DFT code, 3 runs (112 to 232 atoms): 44 to 273 s each on 16 vCPUs (AMD EPYC, Intel Xeon)."]}